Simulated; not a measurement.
{"material": "Fd-3m La₂Zr₂O₇(110) on Pm-3m BaZrO₃(110)", "family": "junctions of semiconductors and insulators", "design": {"substrate": "BaZrO3", "film": "La2Zr2O7", "fit": 1}, "method": "One abrupt interface between two stoichiometric slabs in vacuum, at 0 K, with the film strained to the substrate. Indices are on the axes of each space group's standard setting. Each crystal was relaxed beforehand in r²SCAN+rVV10 in VASP. The learned potential PET-MAD ranked its faces and endings, and with D3 chose the arrangement, and but for magnetic metals and some other magnets set the film's thinning and inner displacements and each slab's far face, which DFT holds as they are. r²SCAN+rVV10 in our DFT code (PAW, 480 eV, dipole correction) relaxed up to 6 Å on each side of the interface, and the same atoms of each slab alone, for up to three pairs of endings. The values are those of the pair with the highest work of separation less the cost of its two cuts, which is the potential's less what the bare slabs gain in DFT. Band edges are those of the unstrained bulk crystals in HSE06, plus any spin–orbit shift from r²SCAN in VASP, lined up by the atoms' potentials in each slab's middle, and followed to the interface along any field there.", "check_against_measurements": {"summary": "The valence offsets were compared with published measurements on 103 pairs, whatever face was measured, and the conduction offsets on 40, many of them derived from measured gaps. They were 0.91 and 0.93 eV off (root mean square). Half of the valence offsets were within 0.38 eV, but 19 missed by over 1 eV, and the worst by 3.9 eV. Sorted afterwards, those with a face that is said to be made neutral by a partly filled plane, or with a warning of a field, did no better than predicting no change, and those with a gap of over 6 eV were about 1.2 eV off. The work and the dipole are unchecked. About a fifth of the library was added after this comparison: most of its magnets, ordered alloys and semimetals, every crystal of over 24 atoms, and those with Pr, Nd or a noble gas.", "properties": {"valence offset": {"bar": "missed, with a mean error in a change of 0.92 eV, against a bar of 0.35 and 1.76 for predicting no change", "least_change_taken_as_resolved": "0.95 eV"}, "conduction offset": {"bar": "missed, with a mean error in a change of 0.70 eV, against a bar of 0.35 and 1.42 for predicting no change", "least_change_taken_as_resolved": "0.95 eV"}}}, "known_limit": "Our DFT code often warns that a k-mesh, which is shifted off Γ, lacks the crystal's symmetry. For 107 bulk crystals with that warning, the HSE06 gaps were within 0.1 eV of VASP's. Its effect on the slabs is untested.", "warnings": ["Nothing tests how far the two crystals would react in time, or whether this interface could be grown. Other faces, endings or oxygen contents can give very different values."], "caution": "Some of these results are doubtful; see the notes after them.", "substrate": {"formula": "BaZrO3", "space_group": "Pm-3m", "lattice_lengths_A": [4.195, 4.195, 4.195], "face": "(110)", "cells_in_the_ending": 1, "outer_planes_before_relaxing": "O, BaZrO at 1.5 Å, O₂ at 3.0 Å (the cut goes through a plane of O₂, and leaves it partly filled, with O)", "on_the_relaxed_bare_face": "each element's outermost atom lies at a depth of 0.0 Å for O, 1.0 Å for Ba and 1.1 Å for Zr", "hse06_gap_eV": 4.68, "r2scan_rvv10_gap_without_spin_orbit_coupling_eV": 3.74, "spin_orbit_coupling_included": true, "bare_ionisation_energy_eV": 7.0, "bare_electron_affinity_eV": 2.32}, "film": {"formula": "La2Zr2O7", "space_group": "Fd-3m", "lattice_lengths_A": [10.784, 10.784, 10.784], "face": "(110)", "cells_in_the_ending": 1, "outer_planes_before_relaxing": "O₂, LaZr at 0.3 Å, O₂ at 0.7 Å, La₂Zr₂O₆ at 2.2 Å (the cut goes through a plane of O₄, and leaves it partly filled, with O₂)", "on_the_relaxed_bare_face": "each element's outermost atom lies at a depth of 0.0 Å for O, 0.2 Å for La and 0.4 Å for Zr", "note": "The lattice lengths are the unstrained crystal's, and the bare levels the strained film's.", "hse06_gap_eV": 5.55, "r2scan_rvv10_gap_without_spin_orbit_coupling_eV": 4.49, "spin_orbit_coupling_included": true, "bare_ionisation_energy_eV": 6.51, "bare_electron_affinity_eV": 0.97}, "fit": "1 cell of La₂Zr₂O₇(110) on 3 of BaZrO₃(110), with [1-10] along [1-11], in 74.7 Å² and 215 atoms; the film is strained by −4.7% and −4.7% in the plane and +4.1% along its normal", "values": {"valence_offset_eV": 0.02, "conduction_offset_eV": 0.89, "work_of_separation_J_per_m2": 1.26, "shortest_distance_across_A": 2.04, "interface_dipole_eV": -0.47, "alignment": "between types I and II, as the two valence edges are nearly level"}, "standard_errors": {}, "definitions": {"valence_offset_eV": "The film's valence edge less the substrate's.", "conduction_offset_eV": "The film's conduction edge less the substrate's.", "work_of_separation_J_per_m2": "The energy to part the interface into two relaxed slabs, with the film still strained.", "shortest_distance_across_A": "The shortest distance between an atom of the substrate and one of the film.", "interface_dipole_eV": "How far joining raises the film's levels against the substrate's, from where a common vacuum level puts them."}, "search": ["the learned potential PET-MAD, with D3's dispersion, relaxed 32 placings, and has a work of separation of 1.30 J/m² for this one", "BaZrO₃ ends, before relaxing and in one cell of its face, in O, BaZrO at 1.5 Å, O₂ at 3.0 Å (the cut goes through a plane of O₂, and leaves it partly filled, with O)", "La₂Zr₂O₇ ends, before relaxing and in one cell of its face, in O₂, LaZr at 0.3 Å, O₂ at 0.7 Å, La₂Zr₂O₆ at 2.2 Å (the cut goes through a plane of O₄, and leaves it partly filled, with O₂)"], "other_endings": [], "bonding": "shortest distance across 2.04 Å (O–Zr, the film's atom first); contacts within 1.17 times their covalent radii and 0.7 Å of both atoms' shortest: O–Zr 2.7 per nm² at 2.04–2.30 Å, Zr–O 1.3 per nm² at 2.04 Å, La–O 2.7 per nm² at 2.37–2.40 Å, O–Ba 2.7 per nm² at 2.54–2.83 Å", "structure": {"cell_A": [[4.195, 5.932, 0.0], [-8.389, 5.932, 0.0], [0.0, 0.0, 56.0]], "symbols": "O Ba Zr O O O Ba Zr O O O Ba Zr O O O Ba Zr O O O Ba Zr O O O Ba Zr O O O Ba Zr O O O Ba Zr O O O Ba Zr O O O Ba Zr O O O Ba Zr O O O Ba Zr O O O Ba Zr O O O Ba Zr O O O Ba Zr O O O Ba Zr O O O Ba Zr O O O Ba Zr O O O Ba Zr O O O Ba Zr O O O Ba Zr O O O O La Zr O O La La Zr Zr O O O O O O O O O O La La Zr Zr O O O O La La Zr Zr O O O O O O O O O O La La Zr Zr O O O O La La Zr Zr O O O O O O O O O O La La Zr Zr O O O O La La Zr Zr O O O O O O O O O O La La Zr Zr O O O O La La Zr Zr O O O O O O O O La Zr O O", "substrate_atoms": 105, "positions_from_the_learned_potential_A": [[-6.29, 4.79, 7.44], [-4.19, 5.99, 8.44], [-2.1, 9.12, 8.51], [-4.19, 8.73, 8.39], [-2.1, 7.27, 9.83], [-2.1, 10.19, 10.16], [-4.19, 8.91, 11.49], [-2.1, 5.97, 11.44], [-4.19, 5.91, 11.44], [-6.29, 4.45, 12.94], [-2.1, 7.42, 12.94], [-4.19, 5.93, 14.42], [-2.1, 8.9, 14.42], [-4.19, 8.9, 14.42], [-2.1, 7.42, 15.91], [-6.29, 4.45, 15.91], [-4.19, 8.9, 17.39], [-2.1, 5.93, 17.39], [-4.19, 5.93, 17.39], [-6.29, 4.45, 18.87], [-2.1, 7.42, 18.87], [-4.19, 5.93, 20.36], [-2.1, 8.9, 20.36], [-4.19, 8.9, 20.36], [-2.1, 7.42, 21.84], [-6.29, 4.45, 21.84], [-4.22, 8.91, 23.26], [-2.11, 5.92, 23.34], [-4.2, 5.94, 23.31], [-2.05, 10.29, 24.68], [-2.12, 7.22, 25.0], [-4.22, 5.98, 26.45], [-2.08, 9.04, 26.16], [-4.12, 8.83, 26.13], [-6.24, 4.51, 27.58], [2.1, 4.79, 7.44], [0.0, 0.05, 8.44], [2.1, 3.19, 8.51], [0.0, 2.8, 8.39], [-6.29, 7.27, 9.83], [2.1, 4.26, 10.16], [0.0, 2.97, 11.49], [-6.29, 5.97, 11.44], [-4.19, 11.85, 11.44], [2.1, 4.45, 12.94], [-6.29, 7.42, 12.94], [0.0, 0.0, 14.42], [2.1, 2.97, 14.42], [-0.0, 2.97, 14.42], [-6.29, 7.42, 15.91], [2.1, 4.45, 15.91], [-0.0, 2.97, 17.39], [-6.29, 5.93, 17.39], [0.0, 0.0, 17.39], [2.1, 4.45, 18.87], [-6.29, 7.42, 18.87], [0.0, 0.0, 20.36], [2.1, 2.97, 20.36], [-0.0, 2.97, 20.36], [-6.29, 7.42, 21.84], [2.1, 4.45, 21.84], [-0.01, 2.97, 23.33], [-6.28, 5.96, 23.27], [-4.18, 11.84, 23.29], [2.08, 4.34, 24.71], [-6.31, 7.33, 24.88], [-8.35, 5.92, 26.12], [-6.17, 8.87, 26.3], [-0.01, 2.87, 26.44], [2.15, 4.63, 27.54], [-2.09, 4.79, 7.44], [0.0, 5.99, 8.44], [-2.1, 3.19, 8.51], [0.0, 8.73, 8.39], [2.1, 7.27, 9.83], [-2.1, 4.26, 10.16], [-4.19, 2.97, 11.49], [2.1, 5.97, 11.44], [0.0, 5.91, 11.44], [-2.1, 4.45, 12.94], [-2.1, 1.48, 12.94], [-0.0, 5.93, 14.42], [-2.1, 2.97, 14.42], [-4.19, 2.97, 14.42], [-2.1, 1.48, 15.91], [-2.1, 4.45, 15.91], [-4.19, 2.97, 17.39], [2.1, 5.93, 17.39], [-0.0, 5.93, 17.39], [-2.1, 4.45, 18.87], [-2.1, 1.48, 18.87], [-0.0, 5.93, 20.36], [-2.1, 2.97, 20.36], [-4.19, 2.97, 20.36], [-2.1, 1.48, 21.84], [-2.1, 4.45, 21.84], [-4.16, 2.96, 23.26], [2.09, 5.93, 23.35], [-0.01, 5.94, 23.34], [-2.1, 4.27, 24.66], [2.14, 7.28, 24.94], [-0.05, 5.89, 26.25], [-2.23, 3.07, 26.34], [-0.05, 8.73, 26.17], [-2.16, 4.71, 27.4], [2.27, 3.52, 48.54], [0.02, 0.33, 48.56], [-0.09, 2.81, 48.39], [2.34, 5.54, 48.17], [-2.26, 1.65, 47.91], [0.27, 5.23, 47.91], [-7.2, 5.67, 46.5], [-5.17, 8.56, 46.47], [-3.14, 2.63, 46.36], [-0.95, 5.73, 46.35], [0.8, 2.16, 46.45], [-3.13, 9.4, 46.35], [-0.75, 7.72, 46.53], [-2.1, 4.22, 46.98], [2.87, 5.17, 46.32], [-4.9, 6.21, 46.36], [-2.14, 1.76, 44.84], [-3.97, 3.61, 44.69], [-2.14, 6.19, 44.68], [0.21, 5.08, 44.84], [-2.09, 8.67, 44.44], [0.19, 2.6, 44.3], [2.17, 5.65, 44.38], [-4.14, 5.66, 44.5], [2.35, 3.68, 44.04], [-4.35, 7.64, 44.03], [-6.07, 5.21, 44.02], [-0.11, 0.21, 44.03], [-0.99, 5.66, 42.42], [-3.08, 2.69, 42.42], [-5.18, 8.63, 42.42], [-7.28, 5.66, 42.42], [-1.04, 7.92, 42.42], [-0.93, 3.4, 42.42], [-6.96, 7.66, 42.42], [-3.4, 9.59, 42.42], [-3.49, 5.2, 42.42], [1.51, 6.12, 42.42], [-4.33, 7.67, 40.76], [2.36, 3.66, 40.76], [-0.08, 0.22, 40.76], [-6.09, 5.17, 40.76], [0.06, 2.69, 40.43], [-2.03, 8.62, 40.43], [-4.13, 5.66, 40.43], [2.16, 5.66, 40.43], [-3.94, 3.65, 40.1], [-2.23, 1.74, 40.11], [0.21, 5.17, 40.1], [-2.18, 6.15, 40.1], [-7.28, 5.66, 38.45], [-5.18, 8.63, 38.45], [-3.08, 2.69, 38.45], [-0.99, 5.66, 38.45], [1.06, 1.99, 38.45], [-3.03, 9.33, 38.45], [-0.67, 7.66, 38.45], [-1.3, 3.66, 38.45], [2.8, 5.2, 38.45], [-4.78, 6.12, 38.45], [-2.23, 1.73, 36.79], [-3.93, 3.66, 36.79], [-2.18, 6.15, 36.79], [0.2, 5.17, 36.79], [-2.04, 8.63, 36.46], [0.06, 2.69, 36.46], [2.16, 5.66, 36.46], [-4.13, 5.66, 36.46], [2.35, 3.65, 36.13], [-4.33, 7.67, 36.14], [-6.09, 5.17, 36.13], [-0.08, 0.22, 36.13], [-0.99, 5.66, 34.48], [-3.08, 2.69, 34.48], [-5.18, 8.63, 34.48], [-7.28, 5.66, 34.47], [-1.04, 7.92, 34.48], [-0.93, 3.4, 34.48], [-6.96, 7.66, 34.48], [-3.4, 9.59, 34.48], [-3.49, 5.2, 34.48], [1.51, 6.12, 34.48], [-4.42, 7.67, 32.72], [2.25, 3.73, 33.03], [-0.26, 0.34, 33.01], [-6.03, 5.23, 32.89], [0.25, 2.61, 32.51], [-2.13, 8.76, 32.47], [-4.11, 5.65, 32.46], [2.18, 5.58, 32.44], [-3.81, 3.51, 32.2], [1.82, 7.18, 31.05], [0.15, 5.16, 32.21], [-2.14, 6.31, 32.33], [-6.69, 5.55, 29.65], [-4.92, 8.35, 30.17], [-3.31, 2.82, 30.29], [-0.98, 5.81, 30.72], [1.23, 1.96, 30.59], [-3.13, 9.57, 30.59], [-0.91, 7.84, 30.31], [-1.56, 3.88, 30.47], [2.64, 4.7, 30.56], [-4.37, 5.84, 30.4], [-2.46, 2.06, 28.42], [0.16, 5.5, 29.08], [0.0, 2.98, 28.82], [2.17, 5.95, 29.09], [-5.98, 7.71, 27.98], [-0.16, 0.58, 28.6]], "relaxed_positions_A": [[-6.29, 4.79, 7.44], [-4.19, 5.99, 8.44], [-2.1, 9.12, 8.51], [-4.19, 8.73, 8.39], [-2.1, 7.27, 9.83], [-2.1, 10.19, 10.16], [-4.19, 8.91, 11.49], [-2.1, 5.97, 11.44], [-4.19, 5.91, 11.44], [-6.29, 4.45, 12.94], [-2.1, 7.42, 12.94], [-4.19, 5.93, 14.42], [-2.1, 8.9, 14.42], [-4.19, 8.9, 14.42], [-2.1, 7.42, 15.91], [-6.29, 4.45, 15.91], [-4.19, 8.9, 17.39], [-2.1, 5.93, 17.39], [-4.19, 5.93, 17.39], [-6.29, 4.45, 18.87], [-2.1, 7.42, 18.87], [-4.19, 5.93, 20.36], [-2.1, 8.9, 20.36], [-4.19, 8.9, 20.36], [-2.1, 7.42, 21.84], [-6.29, 4.45, 21.84], [-4.22, 8.91, 23.27], [-2.11, 5.92, 23.36], [-4.2, 5.95, 23.3], [-2.05, 10.29, 24.67], [-2.12, 7.22, 25.0], [-4.23, 5.98, 26.45], [-2.08, 9.05, 26.17], [-4.12, 8.83, 26.11], [-6.26, 4.53, 27.57], [2.1, 4.79, 7.44], [0.0, 0.05, 8.44], [2.1, 3.19, 8.51], [0.0, 2.8, 8.39], [-6.29, 7.27, 9.83], [2.1, 4.26, 10.16], [0.0, 2.97, 11.49], [-6.29, 5.97, 11.44], [-4.19, 11.85, 11.44], [2.1, 4.45, 12.94], [-6.29, 7.42, 12.94], [0.0, 0.0, 14.42], [2.1, 2.97, 14.42], [0.0, 2.97, 14.42], [-6.29, 7.42, 15.91], [2.1, 4.45, 15.91], [0.0, 2.97, 17.39], [-6.29, 5.93, 17.39], [0.0, 0.0, 17.39], [2.1, 4.45, 18.87], [-6.29, 7.42, 18.87], [0.0, 0.0, 20.36], [2.1, 2.97, 20.36], [0.0, 2.97, 20.36], [-6.29, 7.42, 21.84], [2.1, 4.45, 21.84], [-0.02, 2.97, 23.35], [-6.28, 5.96, 23.28], [-4.18, 11.84, 23.28], [2.09, 4.34, 24.71], [-6.31, 7.33, 24.87], [-8.35, 5.91, 26.13], [-6.17, 8.87, 26.31], [-0.01, 2.87, 26.43], [2.15, 4.64, 27.53], [-2.09, 4.79, 7.44], [0.0, 5.99, 8.44], [-2.1, 3.19, 8.51], [0.0, 8.73, 8.39], [2.1, 7.27, 9.83], [-2.1, 4.26, 10.16], [-4.19, 2.97, 11.49], [2.1, 5.97, 11.44], [0.0, 5.91, 11.44], [-2.1, 4.45, 12.94], [-2.1, 1.48, 12.94], [0.0, 5.93, 14.42], [-2.1, 2.97, 14.42], [-4.19, 2.97, 14.42], [-2.1, 1.48, 15.91], [-2.1, 4.45, 15.91], [-4.19, 2.97, 17.39], [2.1, 5.93, 17.39], [0.0, 5.93, 17.39], [-2.1, 4.45, 18.87], [-2.1, 1.48, 18.87], [0.0, 5.93, 20.36], [-2.1, 2.97, 20.36], [-4.19, 2.97, 20.36], [-2.1, 1.48, 21.84], [-2.1, 4.45, 21.84], [-4.15, 2.95, 23.27], [2.09, 5.93, 23.35], [-0.01, 5.95, 23.33], [-2.1, 4.27, 24.66], [2.14, 7.29, 24.94], [-0.06, 5.89, 26.28], [-2.23, 3.07, 26.35], [-0.05, 8.74, 26.16], [-2.16, 4.71, 27.4], [2.27, 3.52, 48.55], [0.01, 0.33, 48.56], [-0.09, 2.81, 48.39], [2.33, 5.54, 48.18], [-2.26, 1.66, 47.92], [0.26, 5.23, 47.92], [-7.21, 5.67, 46.51], [-5.17, 8.56, 46.48], [-3.14, 2.63, 46.36], [-0.95, 5.73, 46.36], [0.79, 2.17, 46.46], [-3.13, 9.4, 46.36], [-0.76, 7.72, 46.54], [-2.11, 4.23, 46.99], [2.86, 5.17, 46.32], [-4.91, 6.21, 46.37], [-2.15, 1.76, 44.85], [-3.97, 3.61, 44.7], [-2.15, 6.19, 44.69], [0.2, 5.08, 44.85], [-2.1, 8.67, 44.45], [0.18, 2.6, 44.31], [2.16, 5.66, 44.38], [-4.15, 5.67, 44.51], [2.34, 3.68, 44.04], [-4.35, 7.64, 44.03], [-6.08, 5.21, 44.03], [-0.11, 0.21, 44.04], [-1.0, 5.66, 42.43], [-3.09, 2.69, 42.42], [-5.19, 8.63, 42.42], [-7.29, 5.66, 42.42], [-1.05, 7.92, 42.43], [-0.94, 3.4, 42.43], [-6.97, 7.66, 42.42], [-3.4, 9.59, 42.43], [-3.5, 5.2, 42.43], [1.51, 6.12, 42.42], [-4.34, 7.67, 40.77], [2.35, 3.66, 40.77], [-0.09, 0.22, 40.77], [-6.09, 5.17, 40.77], [0.06, 2.7, 40.44], [-2.04, 8.63, 40.44], [-4.14, 5.66, 40.44], [2.15, 5.66, 40.44], [-3.94, 3.66, 40.11], [-2.24, 1.74, 40.12], [0.2, 5.17, 40.11], [-2.18, 6.15, 40.11], [-7.29, 5.66, 38.46], [-5.19, 8.63, 38.45], [-3.09, 2.69, 38.45], [-0.99, 5.66, 38.45], [1.05, 1.99, 38.46], [-3.03, 9.33, 38.46], [-0.68, 7.66, 38.45], [-1.31, 3.66, 38.46], [2.79, 5.2, 38.46], [-4.78, 6.12, 38.45], [-2.24, 1.74, 36.8], [-3.94, 3.66, 36.8], [-2.18, 6.15, 36.8], [0.2, 5.17, 36.8], [-2.04, 8.63, 36.47], [0.06, 2.69, 36.47], [2.15, 5.66, 36.47], [-4.14, 5.66, 36.47], [2.35, 3.66, 36.14], [-4.33, 7.67, 36.15], [-6.09, 5.17, 36.14], [-0.09, 0.22, 36.14], [-1.0, 5.66, 34.48], [-3.09, 2.69, 34.48], [-5.19, 8.63, 34.48], [-7.29, 5.66, 34.48], [-1.05, 7.92, 34.48], [-0.94, 3.4, 34.49], [-6.97, 7.66, 34.48], [-3.4, 9.59, 34.49], [-3.5, 5.2, 34.48], [1.51, 6.12, 34.48], [-4.41, 7.67, 32.72], [2.25, 3.71, 33.02], [-0.27, 0.34, 33.02], [-6.04, 5.23, 32.88], [0.23, 2.61, 32.52], [-2.13, 8.75, 32.48], [-4.11, 5.65, 32.47], [2.17, 5.57, 32.45], [-3.82, 3.5, 32.2], [1.84, 7.17, 31.05], [0.14, 5.15, 32.2], [-2.14, 6.3, 32.33], [-6.7, 5.54, 29.67], [-4.93, 8.35, 30.2], [-3.31, 2.82, 30.31], [-1.0, 5.8, 30.71], [1.21, 1.94, 30.59], [-3.1, 9.52, 30.56], [-0.89, 7.82, 30.3], [-1.53, 3.84, 30.49], [2.65, 4.7, 30.55], [-4.37, 5.83, 30.41], [-2.45, 2.05, 28.41], [0.16, 5.48, 29.07], [0.02, 2.97, 28.83], [2.17, 5.96, 29.1], [-5.97, 7.7, 27.98], [-0.17, 0.57, 28.59]], "largest_force_eV_per_A": 0.071}, "notes_on_the_results": {"warnings": ["BaZrO₃'s bare levels, and so the dipole, are those of its partly filled plane, and may be far from a real surface's. So may the line-up, where the crystals hardly bond.", "In the slab of La₂Zr₂O₇, the elements' potentials have shifted from the bulk's by amounts that differ by 0.50 eV, and their mean places its edges.", "La₂Zr₂O₇'s bare levels, and so the dipole, are those of its partly filled plane, and may be far from a real surface's. So may the line-up, where the crystals hardly bond.", "The joined cell has rearranged, moving an atom of O in La₂Zr₂O₇ by 1.9 Å, and another search could end elsewhere.", "The crystals have begun to react or mix, and the values include that. These atoms have lost at least half of their shortest bonds to their own crystal, and are bonded to the other: 1 O of La₂Zr₂O₇ (from Zr to Zr)."]}, "run_times": ["structure search with the learned potential PET-MAD and D3 (215 atoms): 679 s on 16 vCPUs (AMD EPYC).", "r²SCAN+rVV10 potentials and edges of a bulk crystal in our DFT code, 2 runs (5 to 22 atoms): 5 to 9 s each on 16 vCPUs (AMD EPYC).", "HSE06 band edges of a bulk crystal in our DFT code (5 atoms): 5 s on 16 vCPUs (AMD EPYC).", "HSE06 band edges of a bulk crystal in our DFT code (22 atoms): 13 s on 60 vCPUs (AMD EPYC).", "r²SCAN+rVV10 relaxation of a slab in our DFT code, 3 runs (105 to 215 atoms): 83 to 370 s each on 16 vCPUs (Intel Xeon).", "r²SCAN+rVV10 single point of a slab in our DFT code, 3 runs (105 to 215 atoms): 77 to 300 s each on 16 vCPUs (Intel Xeon)."]}